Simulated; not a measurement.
{"formula": "Rb5Hf2F13", "space_group": "C2/m", "property": "Bader charges", "method": {"name": "r²SCAN, with Bader's analysis of the density", "program": "our DFT code", "known_error": "In our tests on over 100 crystals, our DFT code's and VASP's mean charges of an element differed by 0.01 e in the median, and by about 0.3 e at most, in perchlorates, where our DFT code's match a calculation with all the electrons."}, "notes": ["A Bader charge is not an oxidation state: in a salt it's usually smaller, and in an alloy it also counts how the atoms share the space.", "Our own script averages the atoms' charges, and gives any maximum of the density on a bond between two like atoms of a non-metal or metalloid to those atoms.", "The values leave out spin–orbit coupling.", "The remaining notes are on the crystal's structure and ground state.", "The gap of a halide in r²SCAN is typically 25 to 35% too narrow, by our tests."], "structure": {"cell": {"a": 12.953, "b": 6.39, "c": 9.191, "beta": 97.94}, "sites": [["Rb", "2a", 0, 0, 0], ["Rb", "4i", 0.1531, 0, 0.4283], ["Rb", "4i", 0.2781, 0, 0.84], ["Hf", "4i", 0.4275, 0, 0.2688], ["F", "2d", 0, 0.5, 0.5], ["F", "8j", 0.0464, 0.2934, 0.2572], ["F", "8j", 0.1305, 0.3065, 0.9022], ["F", "8j", 0.1666, 0.2954, 0.6392]], "relaxed_in": "r²SCAN", "starting_structure": "a guess, made by putting other elements into another crystal's structure, and relaxing or resizing it with learned potentials"}, "values": {"mean_charges_e": {"Rb": 0.92, "Hf": 2.91, "F": -0.8}, "mean_basin_volumes_Å3": {"Rb": 25.8, "Hf": 9.8, "F": 16.1}}, "ground_state": {"method": "r²SCAN", "program": "our DFT code", "energy_above_hull_meV_per_atom": 2, "magnetic_order": "none"}, "notes_on_the_results": {"notes": ["The basins leave out 5% of the cell, where the density is under 0.001 electrons per bohr³."]}, "run_times": {"this_property": ["Our DFT code, r²SCAN single point with Bader charges (20 atoms, 108 k-points): 12 s on 16 vCPUs (Intel Xeon)."]}}